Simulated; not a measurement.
{"formula": "Na5Os3O12", "space_group": "P31m", "property": "Bader charges", "method": {"name": "r²SCAN, with Bader's analysis of the density", "program": "our DFT code", "known_error": "In our tests on over 100 crystals, our DFT code's and VASP's mean charges of an element differed by 0.01 e in the median, and by about 0.3 e at most, in perchlorates, where our DFT code's match a calculation with all the electrons."}, "notes": ["A Bader charge is not an oxidation state: in a salt it's usually smaller, and in an alloy it also counts how the atoms share the space.", "Our own script averages the atoms' charges, and gives any maximum of the density on a bond between two like atoms of a non-metal or metalloid to those atoms.", "Electrons between the atoms, as in an electride, count as an atom's unless the density has a maximum there.", "The values leave out spin–orbit coupling.", "The remaining notes are on the crystal's structure and ground state.", "Without a U, r²SCAN can turn an insulating oxide or halide with moments into a metal.", "r²SCAN can give a metal moments that are too large, or that the real one lacks, and can choose the wrong order."], "caution": "The crystal's structure or ground state is in some doubt; see the notes after the results.", "values": {"mean_charges_e": {"Na": 0.9, "Os": 2.54, "O": -1.01}, "mean_basin_volumes_Å3": {"Na": 8.1, "Os": 10.9, "O": 14.2}}, "structure": {"cell": {"a": 9.439, "c": 3.187}, "sites": [["Na", "2b", "1/3", "2/3", 0], ["Na", "3c", 0.285, 0, 0.0043], ["Os", "3c", 0.6631, 0, 0.5763], ["O", "3c", 0.5331, 0, 0.0268], ["O", "3c", 0.7934, 0, 0.0275], ["O", "6d", 0.2142, 0.7749, 0.485]], "relaxed_in": "r²SCAN", "starting_structure": "a guess, made by putting other elements into another crystal's structure, and relaxing or resizing it with learned potentials"}, "ground_state": {"method": "r²SCAN", "program": "our DFT code", "energy_above_hull_meV_per_atom": 16, "magnetic_order": "ferromagnetic", "kind_of_order_is_decided_in_this_method": false}, "notes_on_the_results": {"notes": ["The remaining notes are on the crystal's structure and ground state.", "The magnetic order is undecided, since a rougher run with opposed spins, which are slight within the atomic spheres, ended near or below parallel spins and wasn't followed up."]}, "run_times": {"this_property": ["Our DFT code, r²SCAN single point with Bader charges (20 atoms, 432 k-points, spin-polarised): 2.4 min on 16 vCPUs (Intel Xeon)."]}}